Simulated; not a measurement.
{"formula": "Mg2NbB6", "space_group": "P6/mmm", "property": "Bader charges", "method": {"name": "r²SCAN, with Bader's analysis of the density", "program": "our DFT code", "known_error": "In our tests on over 100 crystals, our DFT code's and VASP's mean charges of an element differed by 0.01 e in the median, and by about 0.3 e at most, in perchlorates, where our DFT code's match a calculation with all the electrons."}, "notes": ["A Bader charge is not an oxidation state: in a salt it's usually smaller, and in an alloy it also counts how the atoms share the space.", "Our own script averages the atoms' charges, and gives any maximum of the density on a bond between two like atoms of a non-metal or metalloid to those atoms.", "Electrons between the atoms, as in an electride, count as an atom's unless the density has a maximum there."], "values": {"mean_charges_e": {"Mg": 1.69, "Nb": 1.41, "B": -0.8}, "mean_basin_volumes_Å3": {"Mg": 4.7, "Nb": 12.5, "B": 10.3}}, "structure": {"cell": {"a": 5.339, "c": 3.39}, "sites": [["Mg", "2c", "1/3", "2/3", 0], ["Nb", "1a", 0, 0, 0], ["B", "6k", 0.3309, 0, 0.5]], "relaxed_in": "r²SCAN", "starting_structure": "a guess, made by putting other elements into another crystal's structure, and relaxing or resizing it with learned potentials"}, "ground_state": {"method": "r²SCAN", "program": "our DFT code", "energy_above_hull_meV_per_atom": 0, "magnetic_order": "none"}, "run_times": {"this_property": ["Our DFT code, r²SCAN single point with Bader charges (9 atoms, 1,215 k-points): 16 s on 4 vCPUs (AMD EPYC)."]}}